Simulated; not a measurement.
{"formula": "CsGaBr3", "space_group": "P2_1/c", "property": "effective masses", "method": {"name": "r²SCAN+rVV10 without spin–orbit coupling or phonons, as the bare bands' conductivity masses, averaged over each edge's carriers at 300 K", "program": "The DFT code and BoltzTraP2 26.3.1", "known_error": "We have no test on bands as narrow as its holes', whose masses depend strongly on the functional, and whose real carriers often hop as small polarons, while in our tests the electrons' masses of 12 semiconductors were 8% off HSE06's."}, "notes": ["A carrier's mass is the harmonic mean over directions.", "The distance to the next band is the least at one k-point, among the states within 0.1 eV of the edge.", "Values are capped at 50 mₑ. A heavier mass is only rough, and the interpolation's noise can make it far too light.", "Coordinates of k are in the reciprocal axes of the conventional cell.", "The remaining notes are on the crystal's structure and ground state.", "The gap of a halide in r²SCAN+rVV10 is typically 25 to 35% too narrow, by our tests."], "values": {"electron_mass_mₑ": 1.7, "electron_masses_by_direction_mₑ": {"at 2° from a": 0.89, "along b": 2.1, "at 2° from the normal to the ab plane": 4.4}, "electron_density_of_states_mass_mₑ": 3.7, "effective_density_of_conduction_states_at_300_K_per_cm3": 1.8e+20, "conduction_bottom_at": "zone-boundary point k = (0, 0.5, 0.5)", "distance_to_the_next_conduction_band_eV": 0.0, "hole_mass_mₑ": 4.4, "hole_masses_by_direction_mₑ": {"along b": 1.7, "along c": 13, "normal to the bc plane": "over 50"}, "hole_density_of_states_mass_mₑ": 9.7, "effective_density_of_valence_states_at_300_K_per_cm3": 7.5e+20, "valence_top_at": "near k = (0.04, 0.44, −0.05)", "distance_to_the_next_valence_band_eV": 0.0}, "structure": {"cell": {"a": 7.57, "b": 8.311, "c": 13.777, "beta": 121.57}, "sites": [["Cs", "4e", 0.2141, 0.0943, 0.2556], ["Ga", "4e", 0.0917, 0.6159, 0.0526], ["Br", "4e", 0.1439, 0.177, 0.9653], ["Br", "4e", 0.3034, 0.726, 0.9883], ["Br", "4e", 0.3085, 0.5631, 0.2524]], "relaxed_in": "r²SCAN+rVV10", "starting_structure": "a guess, made by putting other elements into another crystal's structure, and relaxing or resizing it with learned potentials"}, "ground_state": {"method": "r²SCAN+rVV10", "program": "dft", "energy_above_hull_meV_per_atom": 0, "magnetic_order": "none"}, "notes_on_the_results": {"notes": ["Two bands meet at the conduction bottom, to within 5 meV.", "Holes, whose edge lies at a point near k = (0.04, 0.44, −0.05): 1.69 mₑ along b, 13.2 along c and 55 normal to the bc plane, with a harmonic mean of 4.39. Their density-of-states mass, with all bands and valleys, is 9.67 mₑ. At the edge's own wavevector, the next band lies 0.06 eV lower. Among the states within 0.1 eV of the edge, that vertical distance falls to zero."]}, "run_times": {"this_property": ["r²SCAN+rVV10 single point with band energies, 6 runs (20 atoms, 18 k-points): from 9 s (bands at 25 k-points) to 44 s (bands at 320 k-points) on 16 vCPUs, summing to 3.4 min.", "r²SCAN+rVV10 single point with band energies (20 atoms, 18 k-points, bands at 2 k-points): 20 s on 4 vCPUs (Intel Xeon).", "BoltzTraP2, band interpolation and Boltzmann transport (20 atoms, 4 bands, 677 irreducible k-points): 12 s on 4 vCPUs (AMD EPYC).", "Together these used 57 vCPU-minutes."]}}